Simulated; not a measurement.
{"property": "wetting of a surface by a metal: the energies of its first pseudomorphic layers", "metal": "Zn", "substrate": "V(100)", "series": ["Whole layers on V(100), by the metal", "Whole layers of Zn, by the substrate"], "slab": "The slab was cut from the bulk crystal, and its lowest 2 atoms are held. Its cell has 10 atoms.", "method": "Plane-wave PAW DFT, with a dipole correction, a 16×16 k-mesh shifted off Γ and 0.15 eV of Gaussian smearing, from which the energies are extrapolated to none. r²SCAN+rVV10 (cutoff 450 eV) chose the structures. PBEsol (420 eV), rev-vdW-DF2 (420 eV) and RPBE (420 eV) relaxed those again wherever they give a value, with no wider search. Each of these has its own lattice constant. In the DFT code each final energy had a search for lower electronic states with collinear spins, which doesn't try every magnetic order. There is no spin–orbit, zero-point or thermal term, and no vibrations were calculated. The free atom is in each method's lowest state, which needn't be the real atom's.", "search": "Each layer has one atom in the face's smallest cell. It was relaxed from each deep hollow of the best stack so far. Each method then relaxed the best again from a shifted start with no symmetry, while the other places may be saddles. The buried layer began as the first, with its atom and the substrate's top one swapped. The face's smallest cell allows nothing with a longer period, such as a slightly denser or looser layer, a dislocation, a ripple, or an alloy or antiferromagnetic order within a layer, any of which could lie lower. The clean face is unreconstructed too, which favours wetting where the real one reconstructs.", "definitions": "A layer's energy is the best stack's with it less the best without it, for each atom, over the unstrained bulk metal. If the first is negative, a whole layer is lower than large islands on this bare surface, so the metal wets it in equilibrium. If it's positive, this pseudomorphic layer alone doesn't wet.", "known_errors": "This method missed our own mark against measurements. In r²SCAN+rVV10 the first layer's sign gave the observed growth in 29 of 35 pairs, and wrongly said 'wets' in 1 and 'does not wet' in 5, while guessing that metals alone are wetted gets 29. Most of the latter misses are cobalt's. Real growth needn't be in equilibrium, and no nitride or carbide was among those pairs. On twelve of their own faces, metals' layers, which should be zero, were within 0.04 eV of it (about 1% of their cohesive energies). The smallest cell can hold a layer that isn't stable. Growing a stack layer by layer can miss a lower one. ", "doubts": ["Some of these results are doubtful; see the notes after them."], "layers'_energies_over_the_bulk_metal_eV": {"layer 1": {"r²SCAN+rVV10": -0.7, "PBEsol": -0.68, "rev-vdW-DF2": -0.71, "RPBE": -0.67}, "layer 2": {"r²SCAN+rVV10": -0.1, "PBEsol": -0.08, "rev-vdW-DF2": -0.07, "RPBE": -0.05}, "layer 3": {"r²SCAN+rVV10": 0.08, "PBEsol": 0.07, "rev-vdW-DF2": 0.04, "RPBE": 0.05}}, "agreement_on_the_sign": {"layer 1": "all 4 methods agree", "layer 2": "all 4 methods agree", "layer 3": "too close to tell, as a value is within 0.04 eV of zero"}, "first_layer's_change_of_the_surface_energy_J_per_m2": {"r²SCAN+rVV10": -1.26, "PBEsol": -1.24, "rev-vdW-DF2": -1.28, "RPBE": -1.18}, "first_layer's_binding_against_free_atoms_eV": {"r²SCAN+rVV10": 2.38, "PBEsol": 2.26, "rev-vdW-DF2": 1.81, "RPBE": 1.41}, "first_layer_buried_under_the_substrate's_top_layer_over_lying_on_it_eV": {"r²SCAN+rVV10": 0.81, "PBEsol": 1.29, "rev-vdW-DF2": 1.3, "RPBE": 1.15}, "free_atom's_unpaired_electrons": {"r²SCAN+rVV10": 0.0, "PBEsol": 0.0, "rev-vdW-DF2": 0.0, "RPBE": 0.0}, "bulk_metal_cohesive_energy_eV": {"r²SCAN+rVV10": 1.69, "PBEsol": 1.58, "rev-vdW-DF2": 1.1, "RPBE": 0.74}, "in_r²SCAN+rVV10": {"surface_cell_ang": [[2.975, 0.0], [0.0, 2.975]], "bulk_metal": "hcp, with a = 2.594 Å and c = 4.880 Å", "principal_strains_of_the_layers_percent": {"against bcc (100) at the same volume per atom": [-2.5, -2.5]}, "clean_slab": {"work_function_eV": 3.85}, "with 1 layer": {"neighbours_beneath_from_the_first_layer_up": ["4 V at 2.64 Å and 1 V at 3.04 Å, and straight above V at a depth of 3.03 Å"], "bader_charges_from_the_first_layer_up_e": [-0.35], "Hirshfeld_moments_from_the_first_layer_up_muB": [0.09], "work_function_eV": 4.3, "atoms_ang": ["V 0.000 0.000 2.000", "V 1.488 1.488 3.488", "V -0.008 0.000 4.962", "V 1.469 1.488 6.473", "V -0.037 0.000 7.955", "V 1.435 1.488 9.439", "V -0.057 0.000 10.914", "V 1.455 1.488 12.438", "V 0.021 0.000 13.898", "V 1.617 1.488 15.336", "Zn 3.107 2.975 16.932"]}, "with 2 layers": {"neighbours_beneath_from_the_first_layer_up": ["4 V at 2.67 Å and 1 V at 3.01 Å, and straight above V at a depth of 3.01 Å", "4 Zn at 2.55 Å, and straight above V at a depth of 3.09 Å"], "bader_charges_from_the_first_layer_up_e": [-0.39, 0.0], "Hirshfeld_moments_from_the_first_layer_up_muB": [0.03, 0.0], "work_function_eV": 4.35, "atoms_ang": ["V 0.000 0.000 2.000", "V 1.488 1.488 3.488", "V -0.006 0.000 4.961", "V 1.469 1.488 6.473", "V -0.030 0.000 7.957", "V 1.462 1.488 9.440", "V -0.002 0.000 10.916", "V 1.525 1.488 12.443", "V 0.078 0.000 13.917", "V 1.631 1.488 15.280", "Zn 3.118 2.975 16.924", "Zn 4.605 4.463 18.370"]}, "with 3 layers": {"neighbours_beneath_from_the_first_layer_up": ["4 V at 2.66 Å and 1 V at 2.98 Å, and straight above V at a depth of 2.98 Å", "4 Zn at 2.63 Å, and straight above V at a depth of 3.20 Å", "4 Zn at 2.61 Å, and straight above Zn at a depth of 3.12 Å"], "bader_charges_from_the_first_layer_up_e": [-0.36, -0.04, 0.01], "Hirshfeld_moments_from_the_first_layer_up_muB": [0.04, -0.01, 0.01], "work_function_eV": 4.2, "atoms_ang": ["V 0.000 0.000 2.000", "V 1.488 1.488 3.488", "V -0.002 0.000 4.962", "V 1.480 1.488 6.472", "V -0.014 0.000 7.953", "V 1.474 1.488 9.442", "V 0.000 0.000 10.915", "V 1.517 1.488 12.441", "V 0.069 0.000 13.920", "V 1.629 1.488 15.274", "Zn 3.115 2.975 16.899", "Zn 4.600 4.463 18.476", "Zn 6.088 5.950 20.023"]}, "with the buried layer": {"top_atoms_ang": ["V 1.495 1.488 12.425", "V 0.008 0.000 13.798", "Zn 1.496 1.488 15.392", "V 2.984 2.975 17.010"]}}, "notes_on_the_results": {"doubts": ["The clean slab is magnetic in r²SCAN+rVV10 and RPBE, which may be an artefact, and the energies there include whatever of that magnetism the metal quenches."]}, "run_times": ["r²SCAN+rVV10 relaxation of a bulk metal in the DFT code, 2 runs (1 to 2 atoms): 10 s each on 8 vCPUs (AMD EPYC).", "r²SCAN+rVV10 relaxation of a clean slab (10 atoms): 377 s on 16 vCPUs (AMD EPYC).", "r²SCAN+rVV10 relaxation of whole layers, with the search for lower states, in the DFT code, 5 runs (11 to 13 atoms): 485 to 888 s each on 8 vCPUs (AMD EPYC).", "r²SCAN+rVV10 relaxation of whole layers from a shifted start, with no symmetry, in the DFT code, 8 runs (11 to 13 atoms): 239 to 598 s each on 8 vCPUs (AMD EPYC).", "PBEsol relaxation of a bulk metal in the DFT code, 2 runs (1 to 2 atoms): 8 to 11 s each on 8 vCPUs (AMD EPYC).", "PBEsol relaxation of a clean slab (10 atoms): 21 s on 16 vCPUs (AMD EPYC).", "PBEsol relaxation of whole layers, with the search for lower states, in the DFT code, 4 runs (11 to 13 atoms): 280 to 458 s each on 8 vCPUs (AMD EPYC).", "PBEsol relaxation of whole layers from a shifted start, with no symmetry, in the DFT code, 4 runs (11 to 13 atoms): 75 to 217 s each on 8 vCPUs (AMD EPYC).", "rev-vdW-DF2 relaxation of a bulk metal in the DFT code, 2 runs (1 to 2 atoms): 11 to 12 s each on 8 vCPUs (AMD EPYC).", "rev-vdW-DF2 relaxation of a clean slab (10 atoms): 24 s on 16 vCPUs (AMD EPYC).", "rev-vdW-DF2 relaxation of whole layers, with the search for lower states, in the DFT code, 4 runs (11 to 13 atoms): 114 to 270 s each on 8 vCPUs (AMD EPYC).", "rev-vdW-DF2 relaxation of whole layers from a shifted start, with no symmetry, in the DFT code, 4 runs (11 to 13 atoms): 114 to 191 s each on 8 vCPUs (AMD EPYC).", "RPBE relaxation of a bulk metal in the DFT code, 2 runs (1 to 2 atoms): 8 to 10 s each on 8 vCPUs (AMD EPYC).", "RPBE relaxation of a clean slab (10 atoms): 34 s on 16 vCPUs (AMD EPYC).", "RPBE relaxation of whole layers, with the search for lower states, in the DFT code, 4 runs (11 to 13 atoms): 319 to 607 s each on 8 vCPUs (AMD EPYC).", "RPBE relaxation of whole layers from a shifted start, with no symmetry, in the DFT code, 4 runs (11 to 13 atoms): 130 to 278 s each on 8 vCPUs (AMD EPYC).", "r²SCAN+rVV10 single point of a clean slab, with the search for lower states, in the DFT code (10 atoms): 123 s on 16 vCPUs (AMD EPYC).", "r²SCAN+rVV10 states of a free atom in the DFT code (1 atoms): 23 s on 8 vCPUs (AMD EPYC).", "PBEsol single point of a clean slab, with the search for lower states, in the DFT code (10 atoms): 49 s on 16 vCPUs (AMD EPYC).", "PBEsol states of a free atom in the DFT code (1 atoms): 11 s on 8 vCPUs (AMD EPYC).", "rev-vdW-DF2 single point of a clean slab, with the search for lower states, in the DFT code (10 atoms): 58 s on 16 vCPUs (AMD EPYC).", "rev-vdW-DF2 states of a free atom in the DFT code (1 atoms): 14 s on 8 vCPUs (AMD EPYC).", "RPBE single point of a clean slab, with the search for lower states, in the DFT code (10 atoms): 94 s on 16 vCPUs (AMD EPYC).", "RPBE states of a free atom in the DFT code (1 atoms): 7 s on 8 vCPUs (AMD EPYC)."]}